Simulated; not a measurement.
{"series": "Re clusters on bare tetragonal W₂N(001), of the β-Mo₂N type", "what_changes": "the number of atoms", "about": "These values are gathered from the members' own records, and the series may have further members that aren't given here. A pair of members is compared in the methods that have both. The methods disagree on it if two put it in opposite orders, each by more than any stated margin, and it's otherwise too close to tell if one is within that margin. Signs are counted likewise. A percentage is null where the mean size is within the margin. Agreement between methods doesn't show that they're right.", "quantities": [{"quantity": "energy per atom over the bulk metal, in eV", "methods_and_checks": ["Slab DFT in our DFT code, on the lowest flat and heaped clusters that a search with learned potentials and DFT found. Each semilocal method relaxed those, and any hybrid's or VASP's values are single points. A positive binding is a gain. One that breaks or much stretches a bond of the slab counts as reacted, and is used only where no other was found, or where most clusters react. A cluster is heaped if an atom sits on top of others, or stands over 1.2 Å above one and clearly further from the slab, so an upright one counts. Any other is called flat, and can be tilted, puckered or even three-dimensional. Either may be a saddle. This method missed our own marks against measurements. In r²SCAN+rVV10, dimers' binding on metals had a median error of 47% (0.09 eV; always guessing the measured median gives 34%), too strong in 6 of 14, with the right sign in 10 of 11 changes over 0.1 eV. Lone atoms' binding, nearly all on metals, had a median error of 26% (0.53 eV; always guessing the measured median gives 15%), too strong in 21 of 26, with the right sign in 48 of 62 changes over 0.1 eV. Whether the flat cluster of six is the lower gave the observed wetting in 50 of 59 pairs, and wrongly said 'wets' in 9 and 'does not wet' in 0, while guessing that metals alone are wetted gets 50. No nitride, silica or passivated face was among these. The search can miss a form's lowest cluster, and the slab, its mesh or a sheet's cell can be too small. A search of twice the effort from another seed, on 25 random pairs whose surface mostly stays intact, ended over 0.1 eV lower for 8 of 129 structures and as much higher for 1 (by at most 1.2 eV, or 11% of that one's binding against free atoms). It found 6 forms that the first hadn't, and missed 3. With a denser mesh (and a metal one layer thicker) or a wider sheet, the binding per atom of 12 clusters of four against free atoms moved by at most 0.09 eV (2%). Heaped less flat moved by at most 0.11 eV (10% of its mean size), but for one case whose new search missed the lowest heap, by 2.0 eV."], "members": [{"member": "2 atoms", "note": "The surface reacts, and a lower structure may well have been missed.", "PBEsol": 0.86, "r²SCAN+rVV10": 0.53, "RPBE": 0.52}, {"member": "3 atoms", "note": "The surface reacts, and a lower structure may well have been missed.", "PBEsol": 0.64, "r²SCAN+rVV10": 0.49, "RPBE": 0.56}], "agreement": {"margin": 0.04, "all methods": {"on_each_member's_sign": {"agree": 2, "disagree": 0}, "on_each_pair's_order": {"agree": 0, "disagree": 0, "too_close_to_tell": 1}}, "r²SCAN+rVV10 against PBEsol": {"on_each_member's_sign": {"agree": 2, "disagree": 0}, "on_each_pair's_order": {"agree": 0, "disagree": 0, "too_close_to_tell": 1}, "mean_difference": -0.24, "mean_absolute_difference_as_percent_of_the_mean_size": 32.0, "mean_absolute_difference_in_changes_between_members_as_percent_of_their_mean_size": 81.8}, "RPBE against PBEsol": {"on_each_member's_sign": {"agree": 2, "disagree": 0}, "on_each_pair's_order": {"agree": 0, "disagree": 0, "too_close_to_tell": 1}, "mean_difference": -0.21, "mean_absolute_difference_as_percent_of_the_mean_size": 28.0, "mean_absolute_difference_in_changes_between_members_as_percent_of_their_mean_size": 118.2}}}]}